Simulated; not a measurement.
{"material": "F-43m ZnS(100) on Pa-3 SrN₂O₆(100)", "family": "junctions of semiconductors and insulators", "design": {"substrate": "SrN2O6", "film": "ZnS", "fit": 1}, "method": "One abrupt interface between two stoichiometric slabs in vacuum, at 0 K, with the film strained to the substrate. Indices are on the axes of each space group's standard setting. Each crystal was relaxed beforehand in r²SCAN+rVV10 in VASP. The learned potential PET-MAD ranked its faces and endings, and with D3 chose the arrangement, and but for magnetic metals and some other magnets set the film's thinning and inner displacements and each slab's far face, which DFT holds as they are. r²SCAN+rVV10 in our DFT code (PAW, 480 eV, dipole correction) relaxed up to 6 Å on each side of the interface, and the same atoms of each slab alone, for up to three pairs of endings. The values are those of the pair with the highest work of separation less the cost of its two cuts, which is the potential's less what the bare slabs gain in DFT. Band edges are those of the unstrained bulk crystals in HSE06, plus any spin–orbit shift from r²SCAN in VASP, lined up by the atoms' potentials in each slab's middle, and followed to the interface along any field there.", "check_against_measurements": {"summary": "The valence offsets were compared with published measurements on 103 pairs, whatever face was measured, and the conduction offsets on 40, many of them derived from measured gaps. They were 0.91 and 0.93 eV off (root mean square). Half of the valence offsets were within 0.38 eV, but 19 missed by over 1 eV, and the worst by 3.9 eV. Sorted afterwards, those with a face that is said to be made neutral by a partly filled plane, or with a warning of a field, did no better than predicting no change, and those with a gap of over 6 eV were about 1.2 eV off. The work and the dipole are unchecked. About a fifth of the library was added after this comparison: most of its magnets, ordered alloys and semimetals, every crystal of over 24 atoms, and those with Pr, Nd or a noble gas.", "properties": {"valence offset": {"bar": "missed, with a mean error in a change of 0.92 eV, against a bar of 0.35 and 1.76 for predicting no change", "least_change_taken_as_resolved": "0.95 eV"}, "conduction offset": {"bar": "missed, with a mean error in a change of 0.70 eV, against a bar of 0.35 and 1.42 for predicting no change", "least_change_taken_as_resolved": "0.95 eV"}}}, "known_limit": "Our DFT code often warns that a k-mesh, which is shifted off Γ, lacks the crystal's symmetry. For 107 bulk crystals with that warning, the HSE06 gaps were within 0.1 eV of VASP's. Its effect on the slabs is untested.", "warnings": ["Only those faces of SrN₂O₆ that have small cells were tried, so it may have one of lower energy.", "Nothing tests how far the two crystals would react in time, or whether this interface could be grown. Other faces, endings or oxygen contents can give very different values."], "caution": "Some of these results are doubtful; see the notes after them.", "substrate": {"formula": "SrN2O6", "space_group": "Pa-3", "lattice_lengths_A": [7.684, 7.684, 7.684], "face": "(100)", "cells_in_the_ending": 1, "outer_planes_before_relaxing": "O₄, N₂ at 0.5 Å, Sr₂O₂ at 1.7 Å, O₂ at 1.9 Å", "on_the_relaxed_bare_face": "each element's outermost atom lies at a depth of 0.0 Å for O, 0.6 Å for N and 1.9 Å for Sr", "hse06_gap_eV": 5.78, "r2scan_rvv10_gap_without_spin_orbit_coupling_eV": 4.31, "spin_orbit_coupling_included": true, "bare_ionisation_energy_eV": 9.64, "bare_electron_affinity_eV": 3.86}, "film": {"formula": "ZnS", "space_group": "F-43m", "lattice_lengths_A": [5.37, 5.37, 5.37], "face": "(100)", "cells_in_the_ending": 2, "outer_planes_before_relaxing": "S, Zn₂ at 1.3 Å, S₂ at 2.7 Å", "on_the_relaxed_bare_face": "each element's outermost atom lies at a depth of 0.0 Å for S and 1.6 Å for Zn", "note": "The lattice lengths are the unstrained crystal's, and the bare levels the strained film's.", "hse06_gap_eV": 3.4, "r2scan_rvv10_gap_without_spin_orbit_coupling_eV": 2.7, "spin_orbit_coupling_included": true, "bare_ionisation_energy_eV": 8.06, "bare_electron_affinity_eV": 4.66}, "fit": "4 cells of ZnS(100) on 1 of SrN₂O₆(100), with [011] along [010], in 59.0 Å² and 146 atoms; the film is strained by +1.2% and +1.2% in the plane and −1.4% along its normal", "values": {"valence_offset_eV": 2.66, "conduction_offset_eV": 0.29, "work_of_separation_J_per_m2": 0.64, "shortest_distance_across_A": 2.25, "interface_dipole_eV": 1.09, "alignment": "staggered (type II), with the lower conduction edge in SrN₂O₆ and the higher valence edge in ZnS"}, "standard_errors": {"work_of_separation_J_per_m2": 0.16, "valence_offset_eV": 0.36, "conduction_offset_eV": 0.36, "interface_dipole_eV": 0.49, "shortest_distance_across_A": 0.02}, "definitions": {"valence_offset_eV": "The film's valence edge less the substrate's.", "conduction_offset_eV": "The film's conduction edge less the substrate's.", "work_of_separation_J_per_m2": "The energy to part the interface into two relaxed slabs, with the film still strained.", "shortest_distance_across_A": "The shortest distance between an atom of the substrate and one of the film.", "interface_dipole_eV": "How far joining raises the film's levels against the substrate's, from where a common vacuum level puts them.", "standard_errors": "Rough allowances for tied endings, a field in a slab, charge in r²SCAN's bands or a semimetal's gap on the k-mesh. They aren't statistical, and leave out the method's own error."}, "search": ["the learned potential PET-MAD, with D3's dispersion, relaxed 32 placings of 2 pairs of endings, and has a work of separation of 0.60 J/m² for this one", "SrN₂O₆ ends, before relaxing and in one cell of its face, in O₄, N₂ at 0.5 Å, Sr₂O₂ at 1.7 Å, O₂ at 1.9 Å", "ZnS(100) is made neutral by a partly filled outer plane, and ends, before relaxing and in 2 cells of its face, in S, Zn₂ at 1.3 Å, S₂ at 2.7 Å"], "other_endings": ["in the same DFT with ZnS ending in Zn, S₂ at 1.3 Å, Zn₂ at 2.7 Å, which ranks 0.01 J/m² behind: valence offset +3.38 eV, conduction offset +1.00 eV, dipole +0.10 eV and work of separation 0.33 J/m², with a bare ionisation energy of 6.36 eV for ZnS and Zn–O nearest across (its joined cell's furthest atom, of O, moved 0.91 Å)", "another pair of endings ties with the first, in this ranking or in the potential's alone, so its values could have come first"], "bonding": "shortest distance across 2.25 Å (Zn–O, the film's atom first); contacts within 1.17 times their covalent radii and 0.7 Å of both atoms' shortest: S–Sr 3.4 per nm² at 2.88 Å", "structure": {"cell_A": [[7.684, 0.0, 0.0], [0.0, 7.684, 0.0], [0.0, 0.0, 51.84]], "symbols": "O O O O N N O O Sr Sr O O N N O O O O O O O O N N O O Sr Sr O O N N O O O O O O O O N N O O Sr Sr O O N N O O O O O O O O N N O O Sr Sr O O N N O O O O O O O O N N O O Sr Sr O O N N O O O O S Zn Zn S S Zn Zn S S Zn Zn S S Zn Zn S S Zn Zn S S Zn Zn S S Zn Zn S S Zn Zn S S Zn Zn S S Zn Zn S S Zn Zn S S Zn Zn S S Zn Zn S S Zn Zn S", "substrate_atoms": 90, "positions_from_the_learned_potential_A": [[5.63, 3.28, 6.62], [5.9, 7.11, 6.61], [7.39, 2.01, 6.85], [4.14, 5.86, 6.86], [5.25, 6.26, 7.23], [6.28, 2.42, 7.23], [5.74, 5.78, 8.31], [5.78, 1.94, 8.31], [7.62, 0.01, 8.55], [3.91, 3.85, 8.55], [2.25, 1.55, 8.53], [1.59, 5.4, 8.53], [2.69, 1.15, 9.63], [1.15, 4.99, 9.64], [0.22, 5.59, 10.2], [3.62, 1.75, 10.2], [1.66, 3.98, 10.18], [2.17, 0.14, 10.18], [5.99, 0.17, 10.66], [5.53, 4.0, 10.67], [4.03, 5.57, 10.71], [7.5, 1.72, 10.71], [5.05, 5.03, 11.2], [6.48, 1.19, 11.2], [5.59, 5.52, 12.22], [5.94, 1.68, 12.22], [0.0, 3.84, 12.38], [3.84, 0.0, 12.38], [2.1, 2.17, 12.55], [1.74, 6.01, 12.55], [2.65, 2.65, 13.58], [1.2, 6.49, 13.58], [3.67, 2.1, 14.06], [0.17, 5.94, 14.06], [1.68, 7.52, 14.13], [2.17, 3.67, 14.13], [6.01, 3.67, 14.48], [5.52, 7.52, 14.48], [7.52, 2.1, 14.55], [4.01, 5.94, 14.55], [5.04, 6.49, 15.03], [6.49, 2.65, 15.03], [5.59, 6.01, 16.06], [5.94, 2.17, 16.06], [0.0, 0.0, 16.23], [3.84, 3.84, 16.23], [2.1, 1.68, 16.4], [1.74, 5.52, 16.4], [2.65, 1.2, 17.42], [1.2, 5.04, 17.42], [0.17, 5.59, 17.9], [3.67, 1.74, 17.9], [1.68, 4.01, 17.97], [2.17, 0.17, 17.97], [6.01, 0.17, 18.32], [5.52, 4.01, 18.32], [4.01, 5.59, 18.39], [7.52, 1.74, 18.39], [5.04, 5.04, 18.87], [6.49, 1.2, 18.87], [5.59, 5.52, 19.9], [5.94, 1.68, 19.9], [0.0, 3.84, 20.07], [3.84, 0.0, 20.07], [2.1, 2.17, 20.28], [1.74, 6.01, 20.29], [2.61, 2.62, 21.33], [1.23, 6.46, 21.33], [3.59, 2.04, 21.84], [0.25, 5.88, 21.85], [1.71, 7.48, 21.87], [2.13, 3.64, 21.87], [5.99, 3.63, 22.16], [5.54, 7.48, 22.16], [7.5, 2.1, 22.35], [4.02, 5.94, 22.35], [5.07, 6.49, 22.77], [6.45, 2.65, 22.77], [5.64, 6.05, 23.79], [5.88, 2.21, 23.79], [0.07, 7.65, 23.94], [3.76, 3.81, 23.94], [2.4, 1.34, 24.55], [1.44, 5.2, 24.55], [2.97, 1.18, 25.65], [0.87, 5.03, 25.65], [0.05, 5.9, 26.05], [3.78, 2.06, 26.04], [1.1, 4.01, 26.32], [2.75, 0.16, 26.32], [5.78, 3.02, 45.23], [7.24, 3.02, 43.63], [4.32, 3.02, 43.62], [3.86, 1.1, 42.39], [3.86, 4.94, 42.39], [5.78, 1.07, 41.05], [5.78, 4.97, 41.05], [5.78, 3.02, 39.74], [1.94, 3.02, 39.71], [3.86, 6.87, 38.41], [3.86, 3.02, 38.41], [3.86, 1.1, 37.08], [3.86, 4.94, 37.08], [5.78, 1.1, 35.76], [5.78, 4.94, 35.76], [5.78, 3.02, 34.44], [1.93, 3.02, 34.44], [3.86, 6.87, 33.11], [3.86, 3.02, 33.11], [3.86, 1.1, 31.81], [3.82, 4.95, 31.8], [1.9, 4.9, 30.46], [5.76, 4.99, 30.49], [5.85, 3.07, 29.21], [2.02, 2.97, 29.12], [0.07, 2.82, 27.85], [3.96, 3.34, 27.86], [4.38, 5.03, 26.49], [1.93, 6.86, 45.23], [3.4, 6.86, 43.63], [0.48, 6.86, 43.62], [0.02, 4.94, 42.39], [0.02, 1.1, 42.39], [1.94, 4.91, 41.05], [1.94, 1.13, 41.05], [1.93, 6.86, 39.74], [5.78, 6.86, 39.71], [0.01, 3.02, 38.41], [0.01, 6.87, 38.41], [0.01, 4.94, 37.08], [0.01, 1.1, 37.08], [1.93, 4.94, 35.76], [1.93, 1.1, 35.76], [1.93, 6.87, 34.44], [5.78, 6.87, 34.44], [0.01, 3.02, 33.11], [0.01, 6.87, 33.11], [0.01, 4.94, 31.81], [0.04, 1.1, 31.8], [5.79, 1.14, 30.49], [1.96, 1.05, 30.45], [1.84, 6.81, 29.12], [5.7, 6.91, 29.21], [3.79, 6.65, 27.85], [7.58, 7.19, 27.86], [7.15, 1.19, 26.5]], "relaxed_positions_A": [[5.63, 3.28, 6.62], [5.9, 7.11, 6.61], [7.39, 2.01, 6.85], [4.14, 5.86, 6.86], [5.25, 6.26, 7.23], [6.28, 2.42, 7.23], [5.74, 5.78, 8.31], [5.78, 1.94, 8.31], [7.62, 0.01, 8.55], [3.91, 3.85, 8.55], [2.25, 1.55, 8.53], [1.59, 5.4, 8.53], [2.69, 1.15, 9.63], [1.15, 4.99, 9.64], [0.22, 5.59, 10.2], [3.62, 1.75, 10.2], [1.66, 3.98, 10.18], [2.17, 0.14, 10.18], [5.99, 0.17, 10.66], [5.53, 4.0, 10.67], [4.03, 5.57, 10.71], [7.5, 1.72, 10.71], [5.05, 5.03, 11.2], [6.48, 1.19, 11.2], [5.59, 5.52, 12.22], [5.94, 1.68, 12.22], [0.0, 3.84, 12.38], [3.84, 0.0, 12.38], [2.1, 2.17, 12.55], [1.74, 6.01, 12.55], [2.65, 2.65, 13.58], [1.2, 6.49, 13.58], [3.67, 2.1, 14.06], [0.17, 5.94, 14.06], [1.68, 7.52, 14.13], [2.17, 3.67, 14.13], [6.01, 3.67, 14.48], [5.52, 7.52, 14.48], [7.52, 2.1, 14.55], [4.01, 5.94, 14.55], [5.04, 6.49, 15.03], [6.49, 2.65, 15.03], [5.59, 6.01, 16.06], [5.94, 2.17, 16.06], [0.0, 0.0, 16.23], [3.84, 3.84, 16.23], [2.1, 1.68, 16.4], [1.74, 5.52, 16.4], [2.65, 1.2, 17.42], [1.2, 5.04, 17.42], [0.17, 5.59, 17.9], [3.67, 1.74, 17.9], [1.68, 4.01, 17.97], [2.17, 0.17, 17.97], [6.01, 0.17, 18.32], [5.52, 4.01, 18.32], [4.01, 5.59, 18.39], [7.52, 1.74, 18.39], [5.04, 5.04, 18.87], [6.49, 1.2, 18.87], [5.59, 5.52, 19.9], [5.94, 1.68, 19.9], [0.0, 3.84, 20.07], [3.84, 0.0, 20.07], [2.09, 2.16, 20.25], [1.76, 6.0, 20.25], [2.61, 2.61, 21.29], [1.23, 6.46, 21.29], [3.6, 2.05, 21.79], [0.24, 5.89, 21.79], [1.71, 7.48, 21.83], [2.13, 3.64, 21.83], [5.98, 3.64, 22.14], [5.55, 7.48, 22.13], [7.5, 2.1, 22.3], [4.03, 5.94, 22.29], [5.08, 6.48, 22.72], [6.45, 2.64, 22.73], [5.66, 6.01, 23.73], [5.88, 2.17, 23.73], [0.09, 7.66, 23.92], [3.76, 3.81, 23.92], [2.41, 1.4, 24.45], [1.45, 5.25, 24.45], [2.97, 1.21, 25.56], [0.89, 5.06, 25.56], [0.09, 5.94, 25.98], [3.77, 2.09, 25.98], [1.14, 4.04, 26.22], [2.73, 0.19, 26.21], [5.77, 3.07, 45.2], [7.23, 3.07, 43.61], [4.31, 3.07, 43.6], [3.85, 1.15, 42.37], [3.85, 4.99, 42.37], [5.77, 1.12, 41.03], [5.77, 5.02, 41.03], [5.77, 3.07, 39.72], [1.93, 3.07, 39.69], [3.85, 6.92, 38.39], [3.85, 3.07, 38.39], [3.85, 1.15, 37.06], [3.85, 5.0, 37.06], [5.77, 1.15, 35.74], [5.77, 5.0, 35.74], [5.77, 3.07, 34.42], [1.93, 3.07, 34.42], [3.85, 6.92, 33.09], [3.85, 3.07, 33.09], [3.85, 1.15, 31.77], [3.82, 5.0, 31.77], [1.9, 4.95, 30.43], [5.76, 5.03, 30.46], [5.83, 3.12, 29.16], [2.01, 3.03, 29.08], [0.07, 2.86, 27.82], [3.94, 3.39, 27.82], [4.36, 5.08, 26.44], [1.93, 6.91, 45.2], [3.39, 6.91, 43.61], [0.47, 6.91, 43.6], [0.01, 4.99, 42.37], [0.01, 1.15, 42.37], [1.93, 4.97, 41.03], [1.93, 1.18, 41.03], [1.93, 6.91, 39.72], [5.77, 6.91, 39.69], [0.01, 3.07, 38.39], [0.01, 6.92, 38.39], [0.01, 5.0, 37.06], [0.01, 1.15, 37.06], [1.93, 5.0, 35.74], [1.93, 1.15, 35.74], [1.93, 6.92, 34.42], [5.77, 6.92, 34.42], [0.01, 3.07, 33.09], [0.01, 6.92, 33.09], [0.0, 4.99, 31.77], [0.03, 1.15, 31.77], [5.78, 1.19, 30.46], [1.96, 1.11, 30.43], [1.85, 6.87, 29.08], [5.7, 6.96, 29.16], [3.79, 6.7, 27.82], [7.6, 7.24, 27.82], [7.17, 1.24, 26.44]], "largest_force_eV_per_A": 0.149}, "notes_on_the_results": {"warnings": ["ZnS's bare levels, and so the dipole, are those of its partly filled plane, and may be far from a real surface's. So may the line-up, where the crystals hardly bond."]}, "run_times": ["structure search with the learned potential PET-MAD and D3 (146 atoms): 636 s on 16 vCPUs (AMD EPYC).", "r²SCAN+rVV10 potentials and edges of a bulk crystal in our DFT code, 2 runs (2 to 36 atoms): 4 to 6 s each on 16 vCPUs (AMD EPYC).", "HSE06 band edges of a bulk crystal in our DFT code (36 atoms): 16 s on 60 vCPUs (AMD EPYC).", "HSE06 band edges of a bulk crystal in our DFT code (2 atoms): 9 s on 16 vCPUs (Intel Xeon).", "r²SCAN+rVV10 relaxation of a slab in our DFT code, 6 runs (56 to 146 atoms): 35 to 917 s each on 16 vCPUs (AMD EPYC, Intel Xeon).", "r²SCAN+rVV10 single point of a slab in our DFT code, 5 runs (56 to 146 atoms): 35 to 295 s each on 16 vCPUs (AMD EPYC, Intel Xeon)."]}